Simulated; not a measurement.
{"series": "Ordered monolayers: R = 1H,1H,2H,2H-perfluorodecyl; bare Ta(110); 3.72 molecules per nm²", "what_changes": "the head", "about": "These values are gathered from the members' own records, and the series may have further members that aren't given here. A pair of members is compared in the methods that have both. The methods disagree on it if two put it in opposite orders, each by more than any stated margin, and it's otherwise too close to tell if one is within that margin. Signs are counted likewise. A percentage is null where the mean size is within the margin. Agreement between methods doesn't show that they're right.", "quantities": [{"quantity": "the energy of the equation, per molecule, in eV", "methods_and_checks": ["Plane-wave PAW DFT in VASP 6.6.1, at 0 K with no vibrations. rev-vdW-DF2 relaxed the structures, and r²SCAN+rVV10, optB88-vdW and BEEF-vdW are single points on those. These calculations missed our marks against measured monolayers, as their changes of work function are off by 69 to 87%, mostly too negative, and their energies are unchecked. A second, harder search of 55 random layers found a packing over 0.1 eV lower for 3 of them, by up to 0.3 eV (16%). It moved their changes of work function, which depend strongly on the packing, by about 0.14 eV (12%) on average, and by up to 1.6 eV."], "members": [{"member": "R–C≡CH → RCC* + ½ H₂", "rev-vdW-DF2": -4.58, "r²SCAN+rVV10": -5.19, "optB88-vdW": -4.9, "BEEF-vdW": -4.38}, {"member": "R–NH₂ → RNH₂*", "rev-vdW-DF2": -1.71, "r²SCAN+rVV10": -1.97, "optB88-vdW": -2.2, "BEEF-vdW": -1.64}, {"member": "R–OH → RO* + ½ H₂", "rev-vdW-DF2": -2.8, "r²SCAN+rVV10": -3.25, "optB88-vdW": -3.35, "BEEF-vdW": -2.71}, {"member": "R–PO(OH)₂ → RPO₃* + H₂", "rev-vdW-DF2": -4.63, "r²SCAN+rVV10": -5.21, "optB88-vdW": -5.22, "BEEF-vdW": -4.45}, {"member": "R–PO(OH)₂ → RPO₃H* + ½ H₂", "rev-vdW-DF2": -3.5, "r²SCAN+rVV10": -3.92, "optB88-vdW": -4.14, "BEEF-vdW": -3.35}, {"member": "R–SH → RS* + ½ H₂", "rev-vdW-DF2": -3.47, "r²SCAN+rVV10": -3.95, "optB88-vdW": -3.85, "BEEF-vdW": -3.36}, {"member": "R–SO₃H → RSO₃* + ½ H₂", "rev-vdW-DF2": -3.14, "r²SCAN+rVV10": -3.57, "optB88-vdW": -3.74, "BEEF-vdW": -3.06}], "agreement": {"margin": 0.1, "all methods": {"on_each_member's_sign": {"agree": 7, "disagree": 0}, "on_each_pair's_order": {"agree": 19, "disagree": 0, "too_close_to_tell": 2}}, "r²SCAN+rVV10 against rev-vdW-DF2": {"on_each_member's_sign": {"agree": 7, "disagree": 0}, "on_each_pair's_order": {"agree": 19, "disagree": 0, "too_close_to_tell": 2}, "mean_difference": -0.461, "mean_absolute_difference_as_percent_of_the_mean_size": 13.6, "mean_absolute_difference_in_changes_between_members_as_percent_of_their_mean_size": 11.2}, "optB88-vdW against rev-vdW-DF2": {"on_each_member's_sign": {"agree": 7, "disagree": 0}, "on_each_pair's_order": {"agree": 19, "disagree": 0, "too_close_to_tell": 2}, "mean_difference": -0.51, "mean_absolute_difference_as_percent_of_the_mean_size": 15.0, "mean_absolute_difference_in_changes_between_members_as_percent_of_their_mean_size": 11.8}, "BEEF-vdW against rev-vdW-DF2": {"on_each_member's_sign": {"agree": 7, "disagree": 0}, "on_each_pair's_order": {"agree": 19, "disagree": 0, "too_close_to_tell": 2}, "mean_difference": 0.126, "mean_absolute_difference_as_percent_of_the_mean_size": 3.7, "mean_absolute_difference_in_changes_between_members_as_percent_of_their_mean_size": 5.1}}}, {"quantity": "the change of work function, in eV", "methods_and_checks": ["Plane-wave PAW DFT in VASP 6.6.1, at 0 K with no vibrations. rev-vdW-DF2 relaxed the structures, and r²SCAN+rVV10, optB88-vdW and BEEF-vdW are single points on those. These calculations missed our marks against measured monolayers, as their changes of work function are off by 69 to 87%, mostly too negative, and their energies are unchecked. A second, harder search of 55 random layers found a packing over 0.1 eV lower for 3 of them, by up to 0.3 eV (16%). It moved their changes of work function, which depend strongly on the packing, by about 0.14 eV (12%) on average, and by up to 1.6 eV."], "members": [{"member": "R–C≡CH → RCC* + ½ H₂", "rev-vdW-DF2": 0.82, "r²SCAN+rVV10": 0.72, "optB88-vdW": 0.87, "BEEF-vdW": 0.93}, {"member": "R–NH₂ → RNH₂*", "rev-vdW-DF2": -1.24, "r²SCAN+rVV10": -1.41, "optB88-vdW": -1.24, "BEEF-vdW": -1.18}, {"member": "R–OH → RO* + ½ H₂", "rev-vdW-DF2": -0.11, "r²SCAN+rVV10": -0.25, "optB88-vdW": -0.09, "BEEF-vdW": -0.04}, {"member": "R–PO(OH)₂ → RPO₃* + H₂", "rev-vdW-DF2": -1.0, "r²SCAN+rVV10": -1.19, "optB88-vdW": -0.94, "BEEF-vdW": -0.88}, {"member": "R–PO(OH)₂ → RPO₃H* + ½ H₂", "rev-vdW-DF2": -1.66, "r²SCAN+rVV10": -1.86, "optB88-vdW": -1.62, "BEEF-vdW": -1.56}, {"member": "R–SH → RS* + ½ H₂", "rev-vdW-DF2": -0.19, "r²SCAN+rVV10": -0.34, "optB88-vdW": -0.15, "BEEF-vdW": -0.09}, {"member": "R–SO₃H → RSO₃* + ½ H₂", "rev-vdW-DF2": -1.23, "r²SCAN+rVV10": -1.46, "optB88-vdW": -1.2, "BEEF-vdW": -1.1}], "agreement": {"margin": 0.3, "all methods": {"on_each_member's_sign": {"agree": 5, "disagree": 0, "too_close_to_tell": 2}, "on_each_pair's_order": {"agree": 17, "disagree": 0, "too_close_to_tell": 4}}, "r²SCAN+rVV10 against rev-vdW-DF2": {"on_each_member's_sign": {"agree": 5, "disagree": 0, "too_close_to_tell": 2}, "on_each_pair's_order": {"agree": 17, "disagree": 0, "too_close_to_tell": 4}, "mean_difference": -0.169, "mean_absolute_difference_as_percent_of_the_mean_size": 18.9, "mean_absolute_difference_in_changes_between_members_as_percent_of_their_mean_size": 5.1}, "optB88-vdW against rev-vdW-DF2": {"on_each_member's_sign": {"agree": 5, "disagree": 0, "too_close_to_tell": 2}, "on_each_pair's_order": {"agree": 17, "disagree": 0, "too_close_to_tell": 4}, "mean_difference": 0.0343, "mean_absolute_difference_as_percent_of_the_mean_size": 3.8, "mean_absolute_difference_in_changes_between_members_as_percent_of_their_mean_size": 2.3}, "BEEF-vdW against rev-vdW-DF2": {"on_each_member's_sign": {"agree": 5, "disagree": 0, "too_close_to_tell": 2}, "on_each_pair's_order": {"agree": 17, "disagree": 0, "too_close_to_tell": 4}, "mean_difference": 0.0986, "mean_absolute_difference_as_percent_of_the_mean_size": 11.0, "mean_absolute_difference_in_changes_between_members_as_percent_of_their_mean_size": 3.0}}}]}